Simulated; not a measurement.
{"series": "Reactions with Al(CH3)3 in the gas: exchange of ligands, by its Al–CH3, at a precursor's CH3O", "what_changes": "the precursor, which may be a fragment of one or the product of its earlier exchanges, and may never have been made", "about": "These values are gathered from the members' own records, and the series may have further members that aren't given here. A pair of members is compared in the methods that have both. The methods disagree on it if two put it in opposite orders, each by more than any stated margin, and it's otherwise too close to tell if one is within that margin. Signs are counted likewise. A percentage is null where the mean size is within the margin. Agreement between methods doesn't show that they're right.", "quantities": [{"quantity": "the reaction's enthalpy at 298 K, in kJ/mol", "methods_and_checks": ["Single points in def2-TZVPD in PySCF, on ωB97X-D3(BJ) structures (or in a few cases ωB97X-V's) that the learned potential OrbMol-v2 proposed, with harmonic thermal terms. Each is one reaction of free molecules in the gas, which was listed by rule, and the pair may react faster in another way. Against measurements on small molecules, ωB97M-V missed three of our five marks. Its reaction enthalpies are off by 7 kJ/mol on average (8%) in 27 cases with no transition metal, which passed, and by 20 (24%) in 14 with one, which missed. Its 16 rates of abstraction are off threefold on average, which passed. Its 12 other rates are off twentyfold, and their changes between like cases by 106%, which missed. The worst are its only two of transition metals: Ti(NMe2)4 with NH3 is ten million times too slow, for no known reason, and Fe(CO)4 with H2, which changes spin, 20,000 times too fast. Its 20 activation energies are off by 7 kJ/mol (42%), which missed. In that order CCSD(T), which lacks that Ti case, is off by 6%, 16%, elevenfold, eightfold and 21%. Four more cases have no calculated rate. Nearly all the rates are of silanes and germanes, and none is of Mo, W, Ru, Rh or Ir, nor of an exchange between centres, a silylation, an addition to an oxo or a transfer of O."], "members": [{"member": "Hf(CH3O)(CH3)3 + Al(CH3)3 → Hf(CH3)4 + Al(CH3O)(CH3)2", "ωB97M-V": 53.4, "PW6B95-D3(BJ)": 53.1, "PBE0-D3(BJ)": 52.4, "r²SCAN-D4": 49.6}, {"member": "Hf(CH3O)2(CH3)2 + Al(CH3)3 → Hf(CH3O)(CH3)3 + Al(CH3O)(CH3)2", "note": "Its own record has doubts.", "ωB97M-V": 47.9, "PW6B95-D3(BJ)": 49.7, "PBE0-D3(BJ)": 49.5, "r²SCAN-D4": 47.5}, {"member": "Hf(CH3O)4 + Al(CH3)3 → Hf(CH3O)3(CH3) + Al(CH3O)(CH3)2", "note": "Its own record has doubts.", "ωB97M-V": 22.7, "PW6B95-D3(BJ)": 25.2, "PBE0-D3(BJ)": 25.3, "r²SCAN-D4": 23.3}, {"member": "Nb(CH3O)5 + Al(CH3)3 → Nb(CH3O)4(CH3) + Al(CH3O)(CH3)2", "note": "Its own record has doubts.", "ωB97M-V": -7.7, "PW6B95-D3(BJ)": -7.9, "PBE0-D3(BJ)": -5.9, "r²SCAN-D4": -3.0}, {"member": "Si(CH3)(OCH3)3 + Al(CH3)3 → Si(CH3)2(OCH3)2 + Al(CH3O)(CH3)2", "ωB97M-V": -29.5, "PW6B95-D3(BJ)": -30.2, "PBE0-D3(BJ)": -30.9, "r²SCAN-D4": -31.2}, {"member": "Si(CH3)2(OCH3)2 + Al(CH3)3 → Si(CH3)3(OCH3) + Al(CH3O)(CH3)2", "ωB97M-V": -25.4, "PW6B95-D3(BJ)": -27.0, "PBE0-D3(BJ)": -27.5, "r²SCAN-D4": -27.5}, {"member": "Si(CH3)3(OCH3) + Al(CH3)3 → Si(CH3)4 + Al(CH3O)(CH3)2", "ωB97M-V": -36.6, "PW6B95-D3(BJ)": -37.8, "PBE0-D3(BJ)": -38.3, "r²SCAN-D4": -38.6}, {"member": "Si(OCH3)4 + Al(CH3)3 → Si(CH3)(OCH3)3 + Al(CH3O)(CH3)2", "ωB97M-V": -29.2, "PW6B95-D3(BJ)": -30.1, "PBE0-D3(BJ)": -30.7, "r²SCAN-D4": -30.8}, {"member": "Ta(CH3O)2(CH3)3 + Al(CH3)3 → Ta(CH3O)(CH3)4 + Al(CH3O)(CH3)2", "ωB97M-V": 56.5, "PW6B95-D3(BJ)": 63.0, "PBE0-D3(BJ)": 61.9, "r²SCAN-D4": 61.9}, {"member": "Ta(CH3O)5 + Al(CH3)3 → Ta(CH3O)4(CH3) + Al(CH3O)(CH3)2", "note": "Its own record has doubts.", "ωB97M-V": -1.9, "PW6B95-D3(BJ)": -1.8, "PBE0-D3(BJ)": 0.3, "r²SCAN-D4": 0.5}], "agreement": {"margin": 4.0, "all methods": {"on_each_member's_sign": {"agree": 8, "disagree": 0, "too_close_to_tell": 2}, "on_each_pair's_order": {"agree": 39, "disagree": 0, "too_close_to_tell": 6}}, "PW6B95-D3(BJ) against ωB97M-V": {"on_each_member's_sign": {"agree": 9, "disagree": 0, "too_close_to_tell": 1}, "on_each_pair's_order": {"agree": 40, "disagree": 0, "too_close_to_tell": 5}, "mean_difference": 0.6, "mean_absolute_difference_as_percent_of_the_mean_size": 5.1, "mean_absolute_difference_in_changes_between_members_as_percent_of_their_mean_size": 5.9}, "PBE0-D3(BJ) against ωB97M-V": {"on_each_member's_sign": {"agree": 9, "disagree": 0, "too_close_to_tell": 1}, "on_each_pair's_order": {"agree": 40, "disagree": 0, "too_close_to_tell": 5}, "mean_difference": 0.59, "mean_absolute_difference_as_percent_of_the_mean_size": 6.9, "mean_absolute_difference_in_changes_between_members_as_percent_of_their_mean_size": 6.6}, "r²SCAN-D4 against ωB97M-V": {"on_each_member's_sign": {"agree": 8, "disagree": 0, "too_close_to_tell": 2}, "on_each_pair's_order": {"agree": 39, "disagree": 0, "too_close_to_tell": 6}, "mean_difference": 0.15, "mean_absolute_difference_as_percent_of_the_mean_size": 7.9, "mean_absolute_difference_in_changes_between_members_as_percent_of_their_mean_size": 8.2}}}, {"quantity": "the enthalpy of the fastest path's highest saddle over the free reactants at 298 K, in kJ/mol", "methods_and_checks": ["Single points in def2-TZVPD in PySCF, on ωB97X-D3(BJ) structures (or in a few cases ωB97X-V's) that the learned potential OrbMol-v2 proposed, with harmonic thermal terms. Each is one reaction of free molecules in the gas, which was listed by rule, and the pair may react faster in another way. Against measurements on small molecules, ωB97M-V missed three of our five marks. Its reaction enthalpies are off by 7 kJ/mol on average (8%) in 27 cases with no transition metal, which passed, and by 20 (24%) in 14 with one, which missed. Its 16 rates of abstraction are off threefold on average, which passed. Its 12 other rates are off twentyfold, and their changes between like cases by 106%, which missed. The worst are its only two of transition metals: Ti(NMe2)4 with NH3 is ten million times too slow, for no known reason, and Fe(CO)4 with H2, which changes spin, 20,000 times too fast. Its 20 activation energies are off by 7 kJ/mol (42%), which missed. In that order CCSD(T), which lacks that Ti case, is off by 6%, 16%, elevenfold, eightfold and 21%. Four more cases have no calculated rate. Nearly all the rates are of silanes and germanes, and none is of Mo, W, Ru, Rh or Ir, nor of an exchange between centres, a silylation, an addition to an oxo or a transfer of O."], "members": [{"member": "Si(CH3)(OCH3)3 + Al(CH3)3 → Si(CH3)2(OCH3)2 + Al(CH3O)(CH3)2", "ωB97M-V": 24.7, "PW6B95-D3(BJ)": 20.4, "PBE0-D3(BJ)": 22.6, "r²SCAN-D4": 20.1}, {"member": "Si(CH3)2(OCH3)2 + Al(CH3)3 → Si(CH3)3(OCH3) + Al(CH3O)(CH3)2", "ωB97M-V": 35.0, "PW6B95-D3(BJ)": 30.0, "PBE0-D3(BJ)": 32.6, "r²SCAN-D4": 30.8}, {"member": "Si(CH3)3(OCH3) + Al(CH3)3 → Si(CH3)4 + Al(CH3O)(CH3)2", "ωB97M-V": 44.7, "PW6B95-D3(BJ)": 41.1, "PBE0-D3(BJ)": 42.7, "r²SCAN-D4": 41.6}, {"member": "Si(OCH3)4 + Al(CH3)3 → Si(CH3)(OCH3)3 + Al(CH3O)(CH3)2", "ωB97M-V": 19.4, "PW6B95-D3(BJ)": 13.9, "PBE0-D3(BJ)": 18.7, "r²SCAN-D4": 14.7}, {"member": "Ta(CH3O)2(CH3)3 + Al(CH3)3 → Ta(CH3O)(CH3)4 + Al(CH3O)(CH3)2", "ωB97M-V": 5.9, "PW6B95-D3(BJ)": 10.9, "PBE0-D3(BJ)": 15.3, "r²SCAN-D4": 17.5}], "agreement": {"margin": 4.0, "all methods": {"on_each_member's_sign": {"agree": 5, "disagree": 0}, "on_each_pair's_order": {"agree": 7, "disagree": 0, "too_close_to_tell": 3}}, "PW6B95-D3(BJ) against ωB97M-V": {"on_each_member's_sign": {"agree": 5, "disagree": 0}, "on_each_pair's_order": {"agree": 9, "disagree": 0, "too_close_to_tell": 1}, "mean_difference": -2.68, "mean_absolute_difference_as_percent_of_the_mean_size": 18.0, "mean_absolute_difference_in_changes_between_members_as_percent_of_their_mean_size": 24.0}, "PBE0-D3(BJ) against ωB97M-V": {"on_each_member's_sign": {"agree": 5, "disagree": 0}, "on_each_pair's_order": {"agree": 8, "disagree": 0, "too_close_to_tell": 2}, "mean_difference": 0.44, "mean_absolute_difference_as_percent_of_the_mean_size": 12.8, "mean_absolute_difference_in_changes_between_members_as_percent_of_their_mean_size": 26.8}, "r²SCAN-D4 against ωB97M-V": {"on_each_member's_sign": {"agree": 5, "disagree": 0}, "on_each_pair's_order": {"agree": 8, "disagree": 0, "too_close_to_tell": 2}, "mean_difference": -1.0, "mean_absolute_difference_as_percent_of_the_mean_size": 21.7, "mean_absolute_difference_in_changes_between_members_as_percent_of_their_mean_size": 36.6}}}]}